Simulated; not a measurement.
{"formula": "IrP2O7", "space_group": "P-1", "property": "effective masses", "method": {"name": "r²SCAN without spin–orbit coupling or phonons, as the bare bands' conductivity masses, averaged over each edge's carriers at 300 K", "program": "The DFT code and BoltzTraP2 26.3.1", "known_error": "We have no test on magnets or on bands as narrow as its electrons' and holes', whose masses depend strongly on the functional, and whose real carriers often hop as small polarons."}, "notes": ["A carrier's mass is the harmonic mean over directions.", "The distance to the next band is the least at one k-point, among the states within 0.1 eV of the edge.", "Spin–orbit coupling on its heavy atoms can change the masses markedly.", "The moments are held in their order, which a real crystal may have lost at 300 K. Another order, even of nearly the same energy, can halve or double a heavy mass.", "The remaining notes are on the crystal's structure and ground state.", "The magnetic orders were compared without spin–orbit coupling, which is strong on Ir, and can change which is lowest.", "r²SCAN can choose the wrong magnetic order, or give one to a crystal that really has none."], "caution": "Some of these results are doubtful; see the notes after them.", "structure": {"cell": {"a": 4.772, "b": 6.853, "c": 8.067, "alpha": 91.36, "beta": 92.03, "gamma": 106.79}, "sites": [["Ir", "1a", 0, 0, 0], ["Ir", "1h", 0.5, 0.5, 0.5], ["P", "2i", 0.0327, 0.6398, 0.2632], ["P", "2i", 0.3871, 0.7545, 0.8085], ["O", "2i", 0.1389, 0.827, 0.1631], ["O", "2i", 0.1263, 0.327, 0.5817], ["O", "2i", 0.1866, 0.5327, 0.8535], ["O", "2i", 0.2086, 0.9063, 0.822], ["O", "2i", 0.2956, 0.561, 0.3021], ["O", "2i", 0.3621, 0.2166, 0.0613], ["O", "2i", 0.4686, 0.7489, 0.6286]], "relaxed_in": "r²SCAN", "starting_structure": "a guess, made by putting other elements into another crystal's structure, and relaxing or resizing it with learned potentials"}, "values": {"electron_mass_mₑ": 16, "electron_masses_by_direction_mₑ": {"at 13° from [101]": 12, "at 22° from a": 17, "at 8° from b": 22}, "electron_density_of_states_mass_mₑ": 12, "effective_density_of_conduction_states_at_300_K_per_cm3": 1e+21, "distance_to_the_next_conduction_band_of_its_spin_eV": 0.0, "hole_mass_mₑ": 11, "hole_masses_by_direction_mₑ": {"at 13° from [111]": 7.5, "at 24° from [1−10]": 11, "at 13° from [11−1]": 20}, "hole_density_of_states_mass_mₑ": 9.0, "effective_density_of_valence_states_at_300_K_per_cm3": 6.8e+20, "distance_to_the_next_valence_band_of_its_spin_eV": 0.03}, "ground_state": {"method": "r²SCAN", "program": "dft", "energy_above_hull_meV_per_atom": 0, "magnetic_order": "antiferromagnetic"}, "notes_on_the_results": {"notes": ["The gap of these bands, 0.51 eV, is well under HSE06's, 1.79, but HSE06 can overstate the gaps of such compounds, so either may be the nearer.", "The real crystal may be a metal, without these band edges.", "The magnetic cell is twice as large as the crystal's primitive cell. That folds the bands, so the next band can be the same one, brought from another wavevector.", "The remaining notes are on the crystal's structure and ground state.", "Without a U, the gap in r²SCAN of a compound with moments on an open d shell can be several times too narrow."]}, "run_times": {"this_property": ["r²SCAN single point with band energies, 6 runs (40 atoms, 80 k-points, spin-polarised): from 33 s (bands at 2 k-points) to 2.1 min (bands at 320 k-points) on 16 vCPUs (AMD EPYC), summing to 7.7 min.", "BoltzTraP2, band interpolation and Boltzmann transport (40 atoms, 16 bands, 397 irreducible k-points): 7 s on 4 vCPUs (AMD EPYC).", "Together these used 2.0 vCPU-hours."]}}